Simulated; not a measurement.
{"series": "Ordered monolayers: R = undec-10-enyl; bare Cu(100); 5.26 molecules per nm²", "what_changes": "the head", "about": "These values are gathered from the members' own records, and the series may have further members that aren't given here. A pair of members is compared in the methods that have both. The methods disagree on it if two put it in opposite orders, each by more than any stated margin, and it's otherwise too close to tell if one is within that margin. Signs are counted likewise. A percentage is null where the mean size is within the margin. Agreement between methods doesn't show that they're right.", "quantities": [{"quantity": "the energy of the equation, per molecule, in eV", "methods_and_checks": ["Plane-wave PAW DFT in VASP 6.6.1, at 0 K with no vibrations. rev-vdW-DF2 relaxed the structures, and r²SCAN+rVV10, optB88-vdW and BEEF-vdW are single points on those. These calculations missed our marks against measured monolayers, as their changes of work function are off by 69 to 87%, mostly too negative, and their energies are unchecked. A second, harder search of 55 random layers found a packing over 0.1 eV lower for 3 of them, by up to 0.3 eV (16%). It moved their changes of work function, which depend strongly on the packing, by about 0.14 eV (12%) on average, and by up to 1.6 eV."], "members": [{"member": "R–COOH → RCOO* + ½ H₂", "rev-vdW-DF2": -1.75, "r²SCAN+rVV10": -2.07, "optB88-vdW": -2.26, "BEEF-vdW": -1.14}, {"member": "R–PO(OH)₂ → RPO₃H* + ½ H₂", "note": "A proton has passed between the cell's heads, which hold 0 and 2 acidic H, so the equation gives only their average form.", "rev-vdW-DF2": -2.47, "r²SCAN+rVV10": -2.8, "optB88-vdW": -2.97, "BEEF-vdW": -1.74}, {"member": "R–SH → RS* + ½ H₂", "rev-vdW-DF2": -2.23, "r²SCAN+rVV10": -2.54, "optB88-vdW": -2.56, "BEEF-vdW": -1.56}], "agreement": {"margin": 0.1, "all methods": {"on_each_member's_sign": {"agree": 3, "disagree": 0}, "on_each_pair's_order": {"agree": 3, "disagree": 0}}, "r²SCAN+rVV10 against rev-vdW-DF2": {"on_each_member's_sign": {"agree": 3, "disagree": 0}, "on_each_pair's_order": {"agree": 3, "disagree": 0}, "mean_difference": -0.32, "mean_absolute_difference_as_percent_of_the_mean_size": 14.9, "mean_absolute_difference_in_changes_between_members_as_percent_of_their_mean_size": 2.8}, "optB88-vdW against rev-vdW-DF2": {"on_each_member's_sign": {"agree": 3, "disagree": 0}, "on_each_pair's_order": {"agree": 3, "disagree": 0}, "mean_difference": -0.447, "mean_absolute_difference_as_percent_of_the_mean_size": 20.8, "mean_absolute_difference_in_changes_between_members_as_percent_of_their_mean_size": 25.0}, "BEEF-vdW against rev-vdW-DF2": {"on_each_member's_sign": {"agree": 3, "disagree": 0}, "on_each_pair's_order": {"agree": 3, "disagree": 0}, "mean_difference": 0.67, "mean_absolute_difference_as_percent_of_the_mean_size": 31.2, "mean_absolute_difference_in_changes_between_members_as_percent_of_their_mean_size": 16.7}}}, {"quantity": "the change of work function, in eV", "methods_and_checks": ["Plane-wave PAW DFT in VASP 6.6.1, at 0 K with no vibrations. rev-vdW-DF2 relaxed the structures, and r²SCAN+rVV10, optB88-vdW and BEEF-vdW are single points on those. These calculations missed our marks against measured monolayers, as their changes of work function are off by 69 to 87%, mostly too negative, and their energies are unchecked. A second, harder search of 55 random layers found a packing over 0.1 eV lower for 3 of them, by up to 0.3 eV (16%). It moved their changes of work function, which depend strongly on the packing, by about 0.14 eV (12%) on average, and by up to 1.6 eV."], "members": [{"member": "R–COOH → RCOO* + ½ H₂", "rev-vdW-DF2": -0.57, "r²SCAN+rVV10": -0.59, "optB88-vdW": -0.56, "BEEF-vdW": -0.38}, {"member": "R–PO(OH)₂ → RPO₃H* + ½ H₂", "note": "A proton has passed between the cell's heads, which hold 0 and 2 acidic H, so the equation gives only their average form.", "rev-vdW-DF2": -0.56, "r²SCAN+rVV10": -0.56, "optB88-vdW": -0.51, "BEEF-vdW": -0.39}, {"member": "R–SH → RS* + ½ H₂", "rev-vdW-DF2": -1.43, "r²SCAN+rVV10": -1.46, "optB88-vdW": -1.44, "BEEF-vdW": -1.26}], "agreement": {"margin": 0.3, "all methods": {"on_each_member's_sign": {"agree": 3, "disagree": 0}, "on_each_pair's_order": {"agree": 2, "disagree": 0, "too_close_to_tell": 1}}, "r²SCAN+rVV10 against rev-vdW-DF2": {"on_each_member's_sign": {"agree": 3, "disagree": 0}, "on_each_pair's_order": {"agree": 2, "disagree": 0, "too_close_to_tell": 1}, "mean_difference": -0.0167, "mean_absolute_difference_as_percent_of_the_mean_size": 2.0, "mean_absolute_difference_in_changes_between_members_as_percent_of_their_mean_size": 3.4}, "optB88-vdW against rev-vdW-DF2": {"on_each_member's_sign": {"agree": 3, "disagree": 0}, "on_each_pair's_order": {"agree": 2, "disagree": 0, "too_close_to_tell": 1}, "mean_difference": 0.0167, "mean_absolute_difference_as_percent_of_the_mean_size": 2.7, "mean_absolute_difference_in_changes_between_members_as_percent_of_their_mean_size": 6.9}, "BEEF-vdW against rev-vdW-DF2": {"on_each_member's_sign": {"agree": 3, "disagree": 0}, "on_each_pair's_order": {"agree": 2, "disagree": 0, "too_close_to_tell": 1}, "mean_difference": 0.177, "mean_absolute_difference_as_percent_of_the_mean_size": 20.7, "mean_absolute_difference_in_changes_between_members_as_percent_of_their_mean_size": 2.3}}}]}